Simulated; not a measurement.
{"series": "Core-level shifts of the host's atoms around a guest on a site of O in hafnon, HfSiO₄", "what_changes": "the guest and the charge, and with them at times the shape or the kind of site", "about": "These values are gathered from the members' own records, and the series may have further members that aren't given here. A pair of members is compared in the methods that have both. The methods disagree on it if two put it in opposite orders, each by more than any stated margin, and it's otherwise too close to tell if one is within that margin. Signs are counted likewise. A percentage is null where the mean size is within the margin. Agreement between methods doesn't show that they're right.", "quantities": [{"quantity": "the Hf 4f shift of the defect's own Hf, or else of the one whose bonds it changes most, or if our count of bonds finds none, of the one within 5.5 Å that has the largest initial-state shift, against its own site in the perfect crystal (or, if it's on none, the mean of the sites), in eV", "methods_and_checks": ["Each is a ΔSCF shift in VASP, with a whole core hole, on r²SCAN's structure in a cell of 180 sites, and is positive for a higher binding energy. A small v is a vacancy. This method missed its lab check: r²SCAN's shifts of hosts' atoms were a mean 56% off those measured for the same bonds at surfaces, at interfaces and in films, mostly too large at charged defects and too small at neutral ones, and its shifts of guests were 89% off. That of Si–H in silicon had the wrong sign, and no metal's line was checked. In our tests on a few gas molecules, this PAW file for Hf, with its frozen core, made Hf 4f shifts from the HfO₂ molecule's line about 0.3 eV (19%) larger than all-electron ΔSCF's in PySCF."], "members": [{"member": "F_O(+1)", "note": "The Hf is on or near a site of its own, 2.3 Å from the nearest part of the defect, and has 7 O at 2.03 to 2.29 Å and 1 F at 2.28 Å.", "r²SCAN": 0.58, "HSE06": 0.6, "PBEsol": 0.57}, {"member": "N_O(-1)", "note": "The Hf is on or near a site of its own, 2.0 Å from the nearest part of the defect, and has 1 N at 2.02 Å and 7 O at 2.13 to 2.33 Å.", "r²SCAN": -1.09, "HSE06": -1.11, "PBEsol": -1.03}], "agreement": {"margin": 0.1, "all methods": {"on_each_member's_sign": {"agree": 2, "disagree": 0}, "on_each_pair's_order": {"agree": 1, "disagree": 0}}, "HSE06 against r²SCAN": {"on_each_member's_sign": {"agree": 2, "disagree": 0}, "on_each_pair's_order": {"agree": 1, "disagree": 0}, "mean_difference": 0.0, "mean_absolute_difference_as_percent_of_the_mean_size": 2.4, "mean_absolute_difference_in_changes_between_members_as_percent_of_their_mean_size": 2.4}, "PBEsol against r²SCAN": {"on_each_member's_sign": {"agree": 2, "disagree": 0}, "on_each_pair's_order": {"agree": 1, "disagree": 0}, "mean_difference": 0.025, "mean_absolute_difference_as_percent_of_the_mean_size": 4.2, "mean_absolute_difference_in_changes_between_members_as_percent_of_their_mean_size": 4.2}}}, {"quantity": "the O 1s shift of any O that is bonded to H, or else of the defect's own O, or else of the one whose bonds it changes most, or if our count of bonds finds none, of the one within 5.5 Å that has the largest initial-state shift, against its own site in the perfect crystal (or, if it's on none, the mean of the sites), in eV", "methods_and_checks": ["Each is a ΔSCF shift in VASP, with a whole core hole, on r²SCAN's structure in a cell of 180 sites, and is positive for a higher binding energy. A small v is a vacancy. This method missed its lab check: r²SCAN's shifts of hosts' atoms were a mean 56% off those measured for the same bonds at surfaces, at interfaces and in films, mostly too large at charged defects and too small at neutral ones, and its shifts of guests were 89% off. That of Si–H in silicon had the wrong sign, and no metal's line was checked."], "members": [{"member": "F_O(+1)", "note": "The O is on or near a site of its own, 2.4 Å from the nearest part of the defect, and has 1 Si at 1.59 Å and 2 Hf at 2.17 to 2.26 Å. It was chosen for its initial-state shift.", "r²SCAN": 0.87, "HSE06": 0.89, "PBEsol": 0.83}, {"member": "N_O(-1)", "note": "The O is on or near a site of its own, 2.5 Å from the nearest part of the defect, and has 1 Si at 1.64 Å and 2 Hf at 2.06 to 2.30 Å. It was chosen for its initial-state shift.", "r²SCAN": -0.71, "HSE06": -0.73, "PBEsol": -0.68}], "agreement": {"margin": 0.1, "all methods": {"on_each_member's_sign": {"agree": 2, "disagree": 0}, "on_each_pair's_order": {"agree": 1, "disagree": 0}}, "HSE06 against r²SCAN": {"on_each_member's_sign": {"agree": 2, "disagree": 0}, "on_each_pair's_order": {"agree": 1, "disagree": 0}, "mean_difference": 0.0, "mean_absolute_difference_as_percent_of_the_mean_size": 2.5, "mean_absolute_difference_in_changes_between_members_as_percent_of_their_mean_size": 2.5}, "PBEsol against r²SCAN": {"on_each_member's_sign": {"agree": 2, "disagree": 0}, "on_each_pair's_order": {"agree": 1, "disagree": 0}, "mean_difference": -0.005, "mean_absolute_difference_as_percent_of_the_mean_size": 4.4, "mean_absolute_difference_in_changes_between_members_as_percent_of_their_mean_size": 4.4}}}, {"quantity": "the Si 2p shift of the defect's own Si, or else of the one whose bonds it changes most, or if our count of bonds finds none, of the one within 5.5 Å that has the largest initial-state shift, against its own site in the perfect crystal (or, if it's on none, the mean of the sites), in eV", "methods_and_checks": ["Each is a ΔSCF shift in VASP, with a whole core hole, on r²SCAN's structure in a cell of 180 sites, and is positive for a higher binding energy. A small v is a vacancy. This method missed its lab check: r²SCAN's shifts of hosts' atoms were a mean 56% off those measured for the same bonds at surfaces, at interfaces and in films, mostly too large at charged defects and too small at neutral ones, and its shifts of guests were 89% off. That of Si–H in silicon had the wrong sign, and no metal's line was checked. In our tests on a few gas molecules, the frozen core of this PAW file for Si made Si 2p shifts about 10% larger than all-electron ΔSCF's in PySCF with bonds to F or Cl, and about 20% with bonds to O."], "members": [{"member": "F_O(+1)", "note": "The Si is on or near a site of its own, 1.7 Å from the nearest part of the defect, and has 3 O at 1.59 Å and 1 F at 1.68 Å.", "r²SCAN": 1.31, "HSE06": 1.33, "PBEsol": 1.23}, {"member": "N_O(-1)", "note": "The Si is on or near a site of its own, 1.6 Å from the nearest part of the defect, and has 1 N at 1.64 Å and 3 O at 1.64 to 1.65 Å.", "r²SCAN": -1.27, "HSE06": -1.28, "PBEsol": -1.2}], "agreement": {"margin": 0.1, "all methods": {"on_each_member's_sign": {"agree": 2, "disagree": 0}, "on_each_pair's_order": {"agree": 1, "disagree": 0}}, "HSE06 against r²SCAN": {"on_each_member's_sign": {"agree": 2, "disagree": 0}, "on_each_pair's_order": {"agree": 1, "disagree": 0}, "mean_difference": 0.005, "mean_absolute_difference_as_percent_of_the_mean_size": 1.2, "mean_absolute_difference_in_changes_between_members_as_percent_of_their_mean_size": 1.2}, "PBEsol against r²SCAN": {"on_each_member's_sign": {"agree": 2, "disagree": 0}, "on_each_pair's_order": {"agree": 1, "disagree": 0}, "mean_difference": -0.005, "mean_absolute_difference_as_percent_of_the_mean_size": 5.8, "mean_absolute_difference_in_changes_between_members_as_percent_of_their_mean_size": 5.8}}}]}